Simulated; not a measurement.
{"property": "nucleation of a metal on a surface: a small cluster, flat against heaped", "metal": "Au", "atoms": 6, "substrate": "monolayer WS₂", "series": ["Au clusters on monolayer WS₂, by the number of atoms", "Clusters of 6 atoms on monolayer WS₂, by the metal", "Clusters of 6 Au atoms, by the substrate"], "slab": "It's one free-standing layer. Its cell has 48 atoms.", "method": "Plane-wave PAW DFT in our DFT code, with a dipole correction, a 2×2 k-mesh and 0.03 eV of Gaussian smearing, from which the energies are extrapolated to none. r²SCAN+rVV10 (cutoff 450 eV) chose the structures. PBEsol (420 eV) and rev-vdW-DF2 (420 eV) relaxed those again wherever they give a value, with no wider search. Each of these has its own lattice constant. HSE06+D3(BJ) (420 eV) gives single points on r²SCAN+rVV10's structures. In our DFT code each final energy had a search for lower electronic states with collinear spins, which doesn't try every magnetic order. There is no spin–orbit, zero-point or thermal term, and no vibrations were calculated. The free atom is in each method's lowest state, which needn't be the real atom's.", "search": "The learned potentials PET-MAD-S v1.6.0 and PET-OMat-S v1.0.0 (with D3) and a third one relaxed 490 random, grown and altered starts, and any that split or came within 4.3 Å of its periodic image was dropped. r²SCAN+rVV10 at 450 eV on a 1×1 k-mesh shifted off Γ began to relax 20 of their low structures, and went on with 6, of which 3 had the full settings. A potential also chose some of the relaxations' steps, but every structure here ends on DFT's own forces (at most 0.06 eV/Å, or 0.08 in the other relaxed methods).", "definitions": "A cluster is heaped if an atom sits on top of others, or stands over 1.2 Å above one and clearly further from the slab, so an upright one counts. Any other is called flat, and can be tilted, puckered or even three-dimensional. Either may be a saddle. One under which a bond of the slab has parted counts apart, as reacted. Reactions, alloying and defects weren't searched for. But for their difference, the energies are of the lower of flat and heaped, and a positive binding is a gain.", "known_errors": "This method missed our own marks against measurements. In r²SCAN+rVV10, dimers' binding on metals had a median error of 47% (0.09 eV; always guessing the measured median gives 34%), too strong in 6 of 14, with the right sign in 10 of 11 changes over 0.1 eV. Lone atoms' binding, nearly all on metals, had a median error of 26% (0.53 eV; always guessing the measured median gives 15%), too strong in 21 of 26, with the right sign in 48 of 62 changes over 0.1 eV. Whether the flat cluster of six is the lower gave the observed wetting in 50 of 59 pairs, and wrongly said 'wets' in 9 and 'does not wet' in 0, while guessing that metals alone are wetted gets 50. No nitride, silica or passivated face was among these. A search of twice the effort from another seed, on 25 random pairs of this sort, ended over 0.1 eV lower for 8 of 129 structures and as much higher for 1 (by at most 1.2 eV, or 11% of that one's binding against free atoms). It found 6 forms that the first hadn't, and missed 3. With a denser mesh (and a metal one layer thicker) or a wider sheet, the binding per atom of 12 clusters of four against free atoms moved by at most 0.09 eV (2%). Heaped less flat moved by at most 0.11 eV (10% of its mean size), but for one case whose new search missed the lowest heap, by 2.0 eV.", "doubts": ["Some of these results are doubtful; see the notes after them."], "note": "Its flat form's atoms differ in height by 1.0 Å, so that form isn't a level layer.", "energies_eV": {"heaped less flat, for the whole cluster (positive if flat is lower)": {"r²SCAN+rVV10": -0.16, "PBEsol": -0.38, "rev-vdW-DF2": -0.18, "HSE06+D3(BJ)": 0.2}, "binding per atom, against lone adatoms": {"r²SCAN+rVV10": 1.52, "PBEsol": 1.6, "rev-vdW-DF2": 1.42, "HSE06+D3(BJ)": 1.43}, "binding of the last atom, against a lone adatom": {"r²SCAN+rVV10": 2.42, "PBEsol": 2.52, "rev-vdW-DF2": 2.26}, "energy per atom over the bulk metal": {"r²SCAN+rVV10": 1.33, "PBEsol": 1.23, "rev-vdW-DF2": 1.12}, "binding per atom, against free atoms": {"r²SCAN+rVV10": 2.49, "PBEsol": 2.51, "rev-vdW-DF2": 2.25, "HSE06+D3(BJ)": 2.32}, "binding against two clusters, of 4 and 2 atoms": {"r²SCAN+rVV10": 1.81, "PBEsol": 1.87, "rev-vdW-DF2": 1.51, "HSE06+D3(BJ)": 1.72}, "binding against two clusters, of 3 and 3 atoms": {"r²SCAN+rVV10": 2.79, "PBEsol": 2.85, "rev-vdW-DF2": 2.54}}, "agreement_on_the_sign": {"heaped less flat, for the whole cluster (positive if flat is lower)": "the DFT methods disagree", "binding per atom, against lone adatoms": "all 4 DFT methods agree"}, "structures_in_r²SCAN+rVV10": {"surface_cell_ang": [[12.68, 0.0], [6.34, 10.98]], "flat": {"shape": "three-dimensional", "raised_atoms": 0, "distances_between_neighbours_ang": [2.64, 2.64, 2.64, 2.64, 2.64, 2.64, 2.71, 2.72, 2.72], "each_atom's_nearest_in_the_slab_ang": ["S 3.31", "S 3.32", "S 3.32", "S 2.45", "S 2.45", "S 2.45"], "heights_over_the_clean_slab's_highest_atom_but_H_ang": [3.29, 3.3, 3.3, 2.3, 2.3, 2.3], "largest_move_of_a_slab_atom_but_H_ang": 0.01, "bader_charge_e": -0.03, "atoms'_Hirshfeld_moments_muB": [0.0, 0.0, 0.0, 0.0, 0.0, 0.0], "moment_of_the_cell_muB": 0.0, "highest_filled_and_lowest_empty_level_on_the_mesh_from_the_vacuum_eV": [-5.87, -4.39], "binding_within_the_cluster_lifted_off_and_frozen_eV": 12.17, "binding_of_that_frozen_cluster_to_the_slab_eV": 2.6, "distance_to_its_periodic_image_ang": 7.8, "atoms_from_its_middle_ang": ["Au -1.36 0.78 0.49", "Au 0.00 -1.57 0.50", "Au 1.36 0.79 0.50", "Au 0.00 2.82 -0.50", "Au -2.44 -1.41 -0.50", "Au 2.44 -1.41 -0.50"], "nearest_slab_atoms_ang": ["S 0.00 3.67 -2.80", "S 3.17 -1.83 -2.80", "S -3.17 -1.83 -2.80", "S -1.59 0.92 -2.81", "S 1.58 0.92 -2.81", "S 0.00 -1.83 -2.81"]}, "heaped": {"shape": "planar", "raised_atoms": 3, "distances_between_neighbours_ang": [2.59, 2.59, 2.6, 2.6, 2.69, 2.69, 2.69, 2.69, 2.83], "each_atom's_nearest_in_the_slab_ang": ["S 4.86", "S 4.86", "S 2.37", "S 2.41", "S 2.41", "S 6.83"], "heights_over_the_clean_slab's_highest_atom_but_H_ang": [4.61, 4.61, 2.33, 2.35, 2.36, 6.8], "largest_move_of_a_slab_atom_but_H_ang": 0.04, "bader_charge_e": -0.08, "atoms'_Hirshfeld_moments_muB": [0.0, 0.0, 0.0, 0.0, 0.0, 0.0], "moment_of_the_cell_muB": 0.0, "highest_filled_and_lowest_empty_level_on_the_mesh_from_the_vacuum_eV": [-5.69, -4.45], "binding_within_the_cluster_lifted_off_and_frozen_eV": 12.8, "binding_of_that_frozen_cluster_to_the_slab_eV": 2.13, "distance_to_its_periodic_image_ang": 7.3, "atoms_from_its_middle_ang": ["Au -0.70 1.23 0.77", "Au 0.71 -1.22 0.77", "Au 0.00 0.00 -1.51", "Au -1.34 2.33 -1.49", "Au 1.35 -2.33 -1.49", "Au -0.02 -0.01 2.95"], "nearest_slab_atoms_ang": ["S -0.01 -0.01 -3.88", "S -1.59 2.75 -3.85", "S 1.59 -2.76 -3.85"]}}, "states_in_HSE06+D3(BJ)": {"flat": {"moment_of_the_cell_muB": 0.0, "highest_filled_and_lowest_empty_level_on_the_mesh_from_the_vacuum_eV": [-6.01, -4.12]}, "heaped": {"moment_of_the_cell_muB": 0.0, "highest_filled_and_lowest_empty_level_on_the_mesh_from_the_vacuum_eV": [-5.84, -4.25]}, "clean slab": {"band_edges_from_the_vacuum_on_a_3x3_mesh_through_Gamma_eV": [-6.12, -3.79]}, "D3's_part_of_heaped_less_flat_which_can_jump_with_coordination_eV": 0.74}, "beyond_DFT": "RPA single points on r²SCAN+rVV10's structures put the heaped cluster -0.13 eV from the flat one. They take PBEsol's orbitals without spin, a cutoff of 570 eV, a screening cutoff of 300 eV and the same k-mesh, and their convergence in those wasn't tested.", "lone_adatom": {"binding_against_the_free_atom_eV": {"r²SCAN+rVV10": 0.96, "PBEsol": 0.91, "rev-vdW-DF2": 0.83, "HSE06+D3(BJ)": 0.89}, "in_r²SCAN+rVV10": {"each_atom's_nearest_in_the_slab_ang": ["S 2.32"], "heights_over_the_clean_slab's_highest_atom_but_H_ang": [2.29], "largest_move_of_a_slab_atom_but_H_ang": 0.03, "bader_charge_e": -0.08, "atoms'_Hirshfeld_moments_muB": [0.7], "moment_of_the_cell_muB": 1.0, "highest_filled_and_lowest_empty_level_on_the_mesh_from_the_vacuum_eV": [-5.26, -4.42]}}, "free_atom's_unpaired_electrons": {"r²SCAN+rVV10": 1.0, "PBEsol": 1.0, "rev-vdW-DF2": 1.0, "HSE06+D3(BJ)": 1.0, "r²SCAN+rVV10 in VASP": 1.0}, "bulk_metal_cohesive_energy_eV": {"r²SCAN+rVV10": 3.82, "PBEsol": 3.73, "rev-vdW-DF2": 3.37}, "clean_slab_in_r²SCAN+rVV10": {"band_edges_from_the_vacuum_on_a_3x3_mesh_through_Gamma_eV": [-5.95, -3.98]}, "other_runs": "Those of the lone adatom, the clean slab and the other references are in this pair's record of two atoms, and each smaller cluster's in its own.", "notes_on_the_results": {"doubts": ["The program questioned the state or energy of the flat cluster of 5 in PBEsol (unconfirmed_state)."]}, "run_times": ["relaxations with a learned potential, and not DFT, 5 runs (54 atoms): 1 to 20 s each on one shared H100.", "search for a cluster's structures on the learned potential PET-MAD-S v1.6.0 (54 atoms): 204 s on 8 vCPUs (Intel Xeon).", "search for a cluster's structures on the learned potential PET-OMat-S v1.0.0 (54 atoms): 209 s on 8 vCPUs (Intel Xeon).", "r²SCAN+rVV10 points of a first look at a cluster, in our DFT code, 8 runs (54 atoms): 61 to 247 s each on 8 vCPUs (AMD EPYC, Intel Xeon).", "r²SCAN+rVV10 points of a first look at a cluster (first steps chosen on PET-MAD-S v1.6.0, corrected to them), in our DFT code, 6 runs (54 atoms): 71 to 160 s each on 8 vCPUs (AMD EPYC).", "r²SCAN+rVV10 points of a first look at a cluster (first steps chosen on PET-OMat-S v1.0.0, corrected to them), in our DFT code, 6 runs (54 atoms): 66 to 279 s each on 8 vCPUs (AMD EPYC, Intel Xeon).", "r²SCAN+rVV10 points that relax a cluster, in our DFT code, 2 runs (54 atoms): 54 to 69 s each on 8 vCPUs (Intel Xeon).", "r²SCAN+rVV10 points that relax a cluster (first steps chosen on PET-OMat-S v1.0.0, corrected to them), in our DFT code, 2 runs (54 atoms): 41 to 94 s each on 8 vCPUs (AMD EPYC, AMD EPYC 9755).", "r²SCAN+rVV10 points that relax a cluster, with the search for lower states, in our DFT code (54 atoms): 282 s on 16 vCPUs (Intel Xeon).", "r²SCAN+rVV10 points that relax a cluster, with the search for lower states (first steps chosen on PET-OMat-S v1.0.0, corrected to them), in our DFT code (54 atoms): 109 s on 16 vCPUs (AMD EPYC).", "r²SCAN+rVV10 points that relax a cluster, with the search for lower states (first steps chosen on PET-MAD-S v1.6.0, corrected to them), in our DFT code (54 atoms): 139 s on 16 vCPUs (AMD EPYC).", "PBEsol points that relax a cluster, with the search for lower states, in our DFT code (54 atoms): 113 s on 16 vCPUs (Intel Xeon).", "rev-vdW-DF2 points that relax a cluster, with the search for lower states, in our DFT code (54 atoms): 98 s on 16 vCPUs (Intel Xeon).", "HSE06+D3(BJ) single point of a cluster on its slab, with the search for lower states, in our DFT code, 2 runs (54 atoms): 778 to 2,060 s each on 32 vCPUs (Intel Xeon).", "r²SCAN+rVV10 single points of a cluster lifted off its slab, with the search for lower states, in our DFT code, 2 runs (6 atoms): 53 to 71 s each on 8 vCPUs (AMD EPYC 9755).", "PBEsol points that relax a cluster, with the search for lower states (first steps chosen on PET-MAD-S v1.6.0, corrected to them), in our DFT code (54 atoms): 374 s on 16 vCPUs (Intel Xeon).", "rev-vdW-DF2 points that relax a cluster, with the search for lower states (first steps chosen on PET-MAD-S v1.6.0, corrected to them), in our DFT code (54 atoms): 102 s on 16 vCPUs (AMD EPYC).", "RPA single points on PBEsol's orbitals in our DFT code (54 atoms): 7,089 s on one H100."]}